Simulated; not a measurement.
{"formula": "Cs2NaLuAt6", "space_group": "Fm-3m", "property": "orbital make-up of the electronic states", "method": {"name": "r²SCAN+rVV10, with Löwdin's projections of the states", "program": "our DFT code", "known_error": "In our tests on 61 crystals, our DFT code and VASP agreed within 0.05 eV on a centre and 1 point on a share nine times in ten, but another choice of orbitals often changes a share by 10 to 60% of itself, and typically moves a centre by 0.1 eV, or by 0.3 for an early metal's d and 0.7 for a metal's p."}, "notes": ["Our DFT code projects the states on free atoms' orbitals, made orthogonal by Löwdin's method, and our own script averages over energy, so counts and shares are approximate.", "A shell's centre is the mean energy of the middle 80% of its filled states, over all its element's atoms, and its marks are the means around their 10% and 90% points. Its count includes its share of the bonds, so a formally empty shell has one too.", "Energies are from the valence-band top, and states are counted down to −12 eV, or −17 for Cs 5p, Lu 5d and At 6p. A shell may have gaps between its marks, so its centre is a mean and needn't be a level. Weight in a distant band can pull a mark far out, and the centre too.", "The shares of the highest filled and the lowest empty state are means over any states that are degenerate with them. Those within 0.3 eV can differ, since a flatter band nearby can outweigh that state.", "The rest of the states lies in shells that aren't named, such as most elements' outer s, or in no orbital, as between the atoms. At the lowest empty state it is so large that the named shells are a poor description. Most metals' empty p shells aren't projected on, so their neighbours' counts and shares take in part of that weight.", "The empty d shell of Cs isn't projected on, so the other atoms' shares take in part of that weight.", "The d shell of Lu is wide enough to take in part of the neighbours' states, so its weight in the filled states can be too high.", "r²SCAN puts Lu's filled 4f levels too high, so their centre is too shallow.", "These states are calculated without spin–orbit coupling, which would split At 6p, Cs 5p and Lu 4f.", "The remaining notes are on the crystal's structure and ground state.", "Nearly all the compounds of At from which the hull is built are copies of like elements' compounds, so a missing competing phase is likelier than usual.", "Spin–orbit coupling, left out unless a result names it, is strong in At. In our r²SCAN tests it raised four astatides' formation energies by 0.2 eV per At atom, lowered KAtF₄'s by as much, and narrowed the astatides' gaps by up to 0.9 eV.", "The gap in r²SCAN+rVV10 is typically 20 to 30% too narrow, by our tests.", "With spin–orbit coupling a gap in r²SCAN+rVV10 is usually too narrow, so it needn't be nearer the real one than the gap without."], "values": {"filled_shells": {"Cs 5p": {"electrons_per_atom": 6.0, "centre_eV": -8.0, "lower_mark_eV": -8.0, "upper_mark_eV": -8.0}, "Lu 5d": {"electrons_per_atom": 1.9, "centre_eV": -2.62, "lower_mark_eV": -11.6, "upper_mark_eV": -1.2}, "Lu 4f": {"electrons_per_atom": 14.0, "centre_eV": -4.76, "lower_mark_eV": -4.8, "upper_mark_eV": -4.7}, "At 6p": {"electrons_per_atom": 5.5, "centre_eV": -1.36, "lower_mark_eV": -2.6, "upper_mark_eV": -0.4}}, "shares_within_0.3_eV_of_the_valence_band_top_percent": {"At 6p": 99, "the rest": 1}, "shares_within_0.3_eV_of_the_conduction_band_bottom_percent": {"Lu 5d": 71, "At 6p": 8, "the rest": 21}, "shares_of_the_highest_filled_state_percent": {"At 6p": 100}, "shares_of_the_lowest_empty_state_percent": {"At 6p": 1, "the rest": 99}}, "structure": {"cell": {"a": 12.348}, "sites": [["Cs", "8c", 0.25, 0.25, 0.25], ["Na", "4a", 0, 0, 0], ["Lu", "4b", 0.5, 0.5, 0.5], ["At", "24e", 0.2543, 0, 0]], "relaxed_in": "r²SCAN+rVV10", "starting_structure": "a guess, made by putting other elements into another crystal's structure, with its cell estimated from like compounds, by learned potentials and a fit to DFT's volumes"}, "ground_state": {"method": "r²SCAN+rVV10", "program": "our DFT code", "energy_above_hull_meV_per_atom": 25, "magnetic_order": "none"}, "notes_on_the_results": {"notes": ["The highest energy at which Cs 5p holds most of the states is −7.93 eV, and the next band begins 3.15 eV above that."]}, "run_times": {"this_property": ["Our DFT code, r²SCAN+rVV10 single point with density of states (10 atoms, 4×4×4 k-mesh, 8×8×8 k-mesh for the density of states): 27 s on 16 vCPUs (Intel Xeon)."]}}